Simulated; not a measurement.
{"material": "Fd-3m PrMg₂(110) on Fd-3m La₂Zr₂O₇(110)", "family": "metals on semiconductors and insulators", "design": {"substrate": "La2Zr2O7", "film": "PrMg2", "fit": 1}, "method": "One abrupt interface between two stoichiometric slabs in vacuum, at 0 K, with the film strained to the substrate. Indices are on the axes of each space group's standard setting. Each crystal was relaxed beforehand in r²SCAN+rVV10 in VASP. The learned potential PET-MAD ranked its faces and endings, and with D3 chose the arrangement, and but for magnetic metals and some other magnets set the film's thinning and inner displacements and each slab's far face, which DFT holds as they are. r²SCAN+rVV10 in our DFT code (PAW, 480 eV, dipole correction) relaxed up to 6 Å on each side of the interface, and the same atoms of each slab alone, for up to three pairs of endings. The values are those of the pair with the highest work of separation less the cost of its two cuts, which is the potential's less what the bare slabs gain in DFT. Band edges are those of the unstrained bulk crystals in HSE06, plus any spin–orbit shift from r²SCAN in VASP, lined up by the atoms' potentials in each slab's middle, and followed to the interface along any field there.", "check_against_measurements": {"summary": "The barriers were compared with published measurements on 249 pairs, whatever face was measured and with a pair's two barriers related by its measured gap, and were 0.45 eV off for electrons and 0.53 for holes (root mean square), with the largest misses on wide gaps. Their differences between two substrates under one metal beat predicting none, though for electrons only narrowly without the gaps of over 5 eV, but those between two metals on one substrate didn't: they were 0.44 eV off against 0.38, though 70% of those measured at 0.2 eV or more had the right sign. The works were compared with those of 62 pairs, mostly from liquid drops on ceramics or glass and then raised by 28% (the median by which the solid metals' calculated surface energies exceed their liquids' measured surface tensions), and were 0.76 J/m² too high on average, most of all on nitrides, SiC and diamond, and their differences were worse than predicting none (1.04 against 0.54 J/m²). The dipole is unchecked. Where two metals' barriers were calculated to differ by 0.65 eV or more, the measured difference was typically a third of that, so a ranking of metals is the calculation's, and may not hold in real contacts. The 25 electron barriers that were calculated at 0.6 eV or less, with 1.5 eV or more for holes, were 0.5 eV too low on average. About a fifth of the library was added after this comparison: most of its magnets, ordered alloys and semimetals, every crystal of over 24 atoms, and those with Pr, Nd or a noble gas. Eleven electron barriers with those metals, seven of them Cr's, were then 0.77 eV off, or 0.43 without Cr on BN, which was 2.2 eV too low. Three more were stopped unfinished.", "properties": {"electron barrier": {"bar": "missed, with an error in a change of substrate of 0.63 eV, against a bar of 0.40 and 1.31 for predicting no change", "least_change_taken_as_resolved": "0.65 eV"}, "hole barrier": {"bar": "missed, with an error in a change of substrate of 0.80 eV, against a bar of 0.40 and 1.71 for predicting no change", "least_change_taken_as_resolved": "0.8 eV"}}, "failed": {"a barrier's change between two metals on one substrate": "an error of 0.44 eV, against a bar of 0.40 and 0.38 for predicting no change", "work of separation": "an error in a change of 1.04 J/m², against a bar of 0.45 and 0.54 for predicting no change"}}, "known_limit": "Against measurements of liquid metals on crystals with a gap, this method's works of separation did worse than predicting no change. They are those of ideal, clean faces, and can be many times the measured ones, above all on diamond, SiC and nitrides. Our DFT code often warns that a k-mesh, which is shifted off Γ, lacks the crystal's symmetry. For 107 bulk crystals with that warning, the HSE06 gaps were within 0.1 eV of VASP's. Its effect on the slabs is untested.", "warnings": ["The 4f electrons of Pr are held in the core, as for a trivalent atom, by pslibrary's PAW files with an added f projector that was set by agreement with VASP.", "Nothing tests how far the two crystals would react in time, or whether this interface could be grown. Other faces, endings or oxygen contents can give very different values."], "caution": "Some of these results are doubtful; see the notes after them.", "substrate": {"formula": "La2Zr2O7", "space_group": "Fd-3m", "lattice_lengths_A": [10.784, 10.784, 10.784], "face": "(110)", "cells_in_the_ending": 1, "outer_planes_before_relaxing": "O₂, LaZr at 0.3 Å, O₂ at 0.7 Å, La₂Zr₂O₆ at 2.2 Å (the cut goes through a plane of O₄, and leaves it partly filled, with O₂)", "on_the_relaxed_bare_face": "each element's outermost atom lies at a depth of 0.0 Å for O, 0.2 Å for La and 0.3 Å for Zr", "hse06_gap_eV": 5.55, "r2scan_rvv10_gap_without_spin_orbit_coupling_eV": 4.49, "spin_orbit_coupling_included": true, "bare_ionisation_energy_eV": 6.65, "bare_electron_affinity_eV": 1.1}, "film": {"formula": "PrMg2", "space_group": "Fd-3m", "lattice_lengths_A": [8.689, 8.689, 8.689], "face": "(110)", "cells_in_the_ending": 1, "outer_planes_before_relaxing": "Mg₂, Pr₂Mg₂ at 1.5 Å", "on_the_relaxed_bare_face": "each element's outermost atom lies at a depth of 0.0 Å for Mg and 1.6 Å for Pr", "note": "The lattice lengths are the unstrained crystal's, and the bare levels the strained film's.", "bare_work_function_eV": 3.63}, "fit": "3 cells of PrMg₂(110) on 2 of La₂Zr₂O₇(110), with [1-1-2] along [001], in 164.5 Å² and 292 atoms; the film is strained by +1.3% and +1.3% in the plane and −0.8% along its normal", "values": {"electron_barrier_eV": 1.18, "hole_barrier_eV": 4.37, "work_of_separation_J_per_m2": 1.0, "shortest_distance_across_A": 1.98, "interface_dipole_eV": 1.35}, "standard_errors": {"work_of_separation_J_per_m2": 0.01, "electron_barrier_eV": 0.01, "hole_barrier_eV": 0.01, "interface_dipole_eV": 0.03, "shortest_distance_across_A": 0.02}, "definitions": {"electron_barrier_eV": "The substrate's conduction edge less the Fermi level.", "hole_barrier_eV": "The Fermi level less the substrate's valence edge.", "work_of_separation_J_per_m2": "The energy to part the interface into two relaxed slabs, with the film still strained.", "shortest_distance_across_A": "The shortest distance between an atom of the substrate and one of the film.", "interface_dipole_eV": "How far joining raises the film's levels against the substrate's, from where a common vacuum level puts them.", "standard_errors": "Rough allowances for tied endings, a field in a slab, charge in r²SCAN's bands or a semimetal's gap on the k-mesh. They aren't statistical, and leave out the method's own error."}, "search": ["the learned potential PET-MAD, with D3's dispersion, relaxed 32 placings of 3 pairs of endings, and has a work of separation of 0.95 J/m² for this one", "La₂Zr₂O₇ ends, before relaxing and in one cell of its face, in O₂, LaZr at 0.3 Å, O₂ at 0.7 Å, La₂Zr₂O₆ at 2.2 Å (the cut goes through a plane of O₄, and leaves it partly filled, with O₂)", "PrMg₂ ends, before relaxing and in one cell of its face, in Mg₂, Pr₂Mg₂ at 1.5 Å", "the potential has no spin, and was given La in place of Pr"], "other_endings": ["in the same DFT with PrMg₂ ending in Mg, Pr₂Mg₂ at 1.5 Å (the cut goes through a plane of Mg₂, and leaves it partly filled, with Mg), which ranks 0.01 J/m² behind: electron barrier 1.16 eV, hole barrier 4.39 eV, dipole +1.29 eV and work of separation 0.98 J/m², with a bare work function of 3.54 eV for PrMg₂ and Mg–O nearest across (its joined cell's furthest atom, of Mg, moved 2.22 Å; less sure, for a rearranged joined cell)", "in the same DFT with PrMg₂ ending in Pr₂Mg₂, Mg₂ at 1.5 Å, which ranks 0.12 J/m² behind: electron barrier 1.26 eV, hole barrier 4.29 eV, dipole +0.83 eV and work of separation 0.87 J/m², with a bare work function of 3.19 eV for PrMg₂ and Mg–O nearest across (its joined cell's furthest atom, of Mg, moved 0.58 Å)", "another pair of endings ties with the first, in this ranking or in the potential's alone, so its values could have come first"], "bonding": "shortest distance across 1.98 Å (Mg–O, the film's atom first); contacts within 1.17 times their covalent radii and 0.7 Å of both atoms' shortest: Mg–O 4.3 per nm² at 1.98–2.09 Å, Pr–O 2.4 per nm² at 2.34–2.57 Å, Mg–Zr 1.2 per nm² at 3.38–3.54 Å, Mg–La 2.4 per nm² at 3.50–3.89 Å", "structure": {"cell_A": [[0.0, 10.784, 0.0], [-15.25, 0.0, 0.0], [0.0, 0.0, 44.8]], "symbols": "O O La Zr O O La La Zr Zr O O O O O O O O O O La La Zr Zr O O O O La La Zr Zr O O O O O O O O O O La La Zr Zr O O O O La La Zr Zr O O O O O O O O O O La La Zr Zr O O O O La La Zr Zr O O O O O O O O O O La La Zr Zr O O O O La La Zr Zr O O O O O O O O La Zr O O O O La Zr O O La La Zr Zr O O O O O O O O O O La La Zr Zr O O O O La La Zr Zr O O O O O O O O O O La La Zr Zr O O O O La La Zr Zr O O O O O O O O O O La La Zr Zr O O O O La La Zr Zr O O O O O O O O O O La La Zr Zr O O O O La La Zr Zr O O O O O O O O La Zr O O Pr Pr Mg Mg Mg Mg Pr Pr Mg Mg Mg Mg Pr Pr Mg Mg Mg Mg Pr Pr Mg Mg Mg Mg Pr Pr Mg Mg Mg Mg Pr Pr Mg Mg Mg Mg Pr Pr Mg Mg Mg Mg Pr Pr Mg Mg Mg Mg Pr Pr Mg Mg Mg Mg Pr Pr Mg Mg Mg Mg Pr Pr Mg Mg Mg Mg Pr Pr Mg Mg Mg Mg", "substrate_atoms": 220, "positions_from_the_learned_potential_A": [[-1.7, 8.13, 6.98], [-5.93, 8.14, 6.97], [-3.82, 9.62, 7.2], [-7.63, 9.26, 7.3], [-6.13, 0.01, 7.52], [-1.49, 0.01, 7.52], [-5.7, 6.74, 8.98], [-1.93, 6.74, 8.97], [-5.82, 1.2, 9.14], [-1.81, 1.2, 9.14], [-3.82, 8.34, 9.01], [-7.63, 5.55, 9.12], [-7.63, 2.13, 9.06], [-3.81, 0.68, 8.84], [-7.62, 8.57, 9.13], [-3.81, 5.23, 9.05], [-6.03, 10.75, 10.66], [-5.37, 2.71, 10.51], [-2.26, 2.71, 10.51], [-1.6, 10.75, 10.66], [-7.63, 4.05, 10.82], [-3.81, 9.31, 11.05], [-7.63, 9.36, 11.04], [-3.81, 4.12, 10.82], [-1.6, 8.11, 11.3], [-2.24, 5.39, 11.33], [-5.38, 5.39, 11.32], [-6.03, 8.11, 11.3], [-1.91, 1.35, 12.86], [-5.72, 1.35, 12.86], [-1.91, 6.74, 12.86], [-5.72, 6.74, 12.86], [-7.63, 2.7, 12.86], [-3.81, 0.0, 12.86], [-3.81, 7.63, 12.86], [-7.63, 5.85, 12.86], [-3.81, 3.16, 12.86], [-7.63, 10.32, 12.86], [-2.23, 5.39, 14.44], [-1.58, 8.09, 14.44], [-6.05, 8.09, 14.44], [-5.39, 5.39, 14.44], [-3.81, 9.44, 14.77], [-7.63, 4.04, 14.77], [-3.81, 4.04, 14.77], [-7.63, 9.44, 14.77], [-5.39, 2.7, 15.09], [-6.05, 0.0, 15.09], [-1.58, 0.0, 15.09], [-2.23, 2.7, 15.09], [-5.72, 6.74, 16.67], [-1.91, 6.74, 16.67], [-5.72, 1.35, 16.67], [-1.91, 1.35, 16.67], [-3.81, 8.09, 16.67], [-7.63, 5.39, 16.67], [-7.63, 2.23, 16.67], [-3.81, 0.46, 16.67], [-7.63, 8.55, 16.67], [-3.81, 4.93, 16.67], [-6.05, 0.0, 18.25], [-5.39, 2.7, 18.25], [-2.23, 2.7, 18.25], [-1.58, 0.0, 18.25], [-7.63, 4.04, 18.58], [-3.81, 9.44, 18.58], [-7.63, 9.44, 18.58], [-3.81, 4.04, 18.58], [-1.58, 8.09, 18.91], [-2.23, 5.39, 18.91], [-5.39, 5.39, 18.91], [-6.05, 8.09, 18.91], [-1.91, 1.35, 20.49], [-5.72, 1.35, 20.49], [-1.91, 6.74, 20.49], [-5.72, 6.74, 20.49], [-7.63, 2.7, 20.49], [-3.81, 0.0, 20.49], [-3.81, 7.63, 20.49], [-7.63, 5.85, 20.49], [-3.81, 3.16, 20.49], [-7.63, 10.32, 20.49], [-2.24, 5.38, 22.01], [-1.58, 8.11, 22.03], [-6.07, 8.09, 22.08], [-5.4, 5.4, 22.04], [-3.82, 9.3, 22.24], [-7.65, 4.11, 22.45], [-3.82, 4.15, 22.48], [-7.67, 9.37, 22.36], [-5.43, 2.76, 22.79], [-6.0, 10.74, 22.65], [-1.63, 10.77, 22.65], [-2.24, 2.76, 22.86], [-5.66, 6.75, 24.37], [-1.94, 6.78, 24.19], [-5.78, 1.25, 24.07], [-1.78, 1.25, 24.12], [-3.87, 8.3, 24.26], [-7.6, 5.49, 24.26], [-7.66, 2.1, 24.43], [-3.82, 0.74, 24.42], [-7.63, 8.65, 24.37], [-3.82, 5.26, 24.23], [-6.2, 0.27, 25.86], [-1.54, 0.2, 25.91], [-3.8, 9.77, 26.08], [-0.12, 9.33, 26.18], [-1.92, 8.23, 26.22], [-5.77, 8.38, 26.48], [-9.32, 8.13, 6.98], [-13.55, 8.14, 6.97], [-11.44, 9.62, 7.2], [-0.0, 9.26, 7.3], [-13.76, 0.01, 7.52], [-9.12, 0.01, 7.52], [-13.32, 6.74, 8.98], [-9.55, 6.74, 8.97], [-13.44, 1.2, 9.14], [-9.44, 1.2, 9.14], [-11.44, 8.34, 9.01], [-15.25, 5.55, 9.12], [-15.25, 2.13, 9.06], [-11.44, 0.68, 8.84], [-15.25, 8.57, 9.13], [-11.44, 5.23, 9.05], [-13.65, 10.75, 10.66], [-13.0, 2.71, 10.51], [-9.88, 2.71, 10.51], [-9.22, 10.75, 10.66], [-0.0, 4.05, 10.82], [-11.44, 9.31, 11.05], [-0.0, 9.36, 11.04], [-11.44, 4.12, 10.82], [-9.22, 8.11, 11.3], [-9.87, 5.39, 11.33], [-13.01, 5.39, 11.32], [-13.65, 8.11, 11.3], [-9.53, 1.35, 12.86], [-13.34, 1.35, 12.86], [-9.53, 6.74, 12.86], [-13.34, 6.74, 12.86], [-15.25, 2.7, 12.86], [-11.44, 0.0, 12.86], [-11.44, 7.63, 12.86], [-15.25, 5.85, 12.86], [-11.44, 3.16, 12.86], [-15.25, 10.32, 12.86], [-9.86, 5.39, 14.44], [-9.2, 8.09, 14.44], [-13.67, 8.09, 14.44], [-13.02, 5.39, 14.44], [-11.44, 9.44, 14.77], [-15.25, 4.04, 14.77], [-11.44, 4.04, 14.77], [-15.25, 9.44, 14.77], [-13.02, 2.7, 15.09], [-13.67, 0.0, 15.09], [-9.2, 0.0, 15.09], [-9.86, 2.7, 15.09], [-13.34, 6.74, 16.67], [-9.53, 6.74, 16.67], [-13.34, 1.35, 16.67], [-9.53, 1.35, 16.67], [-11.44, 8.09, 16.67], [-15.25, 5.39, 16.67], [-15.25, 2.23, 16.67], [-11.44, 0.46, 16.67], [-15.25, 8.55, 16.67], [-11.44, 4.93, 16.67], [-13.67, 0.0, 18.25], [-13.02, 2.7, 18.25], [-9.86, 2.7, 18.25], [-9.2, 0.0, 18.25], [-15.25, 4.04, 18.58], [-11.44, 9.44, 18.58], [-15.25, 9.44, 18.58], [-11.44, 4.04, 18.58], [-9.2, 8.09, 18.91], [-9.86, 5.39, 18.91], [-13.02, 5.39, 18.91], [-13.67, 8.09, 18.91], [-9.53, 1.35, 20.49], [-13.34, 1.35, 20.49], [-9.53, 6.74, 20.49], [-13.34, 6.74, 20.49], [-15.25, 2.7, 20.49], [-11.44, 0.0, 20.49], [-11.44, 7.63, 20.49], [-15.25, 5.85, 20.49], [-11.44, 3.16, 20.49], [-15.25, 10.32, 20.49], [-9.88, 5.37, 22.09], [-9.19, 8.09, 22.08], [-13.67, 8.08, 22.07], [-12.97, 5.35, 22.03], [-11.39, 9.39, 22.4], [-15.24, 4.01, 22.5], [-11.41, 4.01, 22.48], [-15.21, 9.43, 22.35], [-13.0, 2.65, 22.81], [-13.63, 10.76, 22.77], [-9.21, 0.0, 22.78], [-9.83, 2.67, 22.81], [-13.29, 6.67, 24.05], [-9.52, 6.64, 24.54], [-13.31, 1.27, 24.36], [-9.65, 1.26, 24.32], [-11.37, 8.06, 24.31], [-15.25, 5.52, 24.21], [-15.2, 2.06, 24.27], [-11.43, 0.15, 24.39], [-0.13, 8.71, 24.25], [-11.44, 4.99, 24.42], [-13.8, 0.05, 26.07], [-8.99, 0.42, 26.18], [-11.69, 9.31, 26.24], [-7.56, 9.46, 26.23], [-9.36, 8.34, 26.57], [-13.66, 8.02, 26.12], [-10.14, 6.12, 37.73], [-8.97, 2.39, 37.73], [-12.1, 0.66, 37.83], [-14.64, 2.46, 37.83], [-7.05, 5.09, 36.52], [-12.05, 3.41, 36.52], [-10.14, 0.73, 35.01], [-14.05, 0.59, 35.02], [-12.09, 6.05, 34.88], [-9.55, 4.25, 34.88], [-12.09, 3.36, 33.41], [-7.01, 5.15, 33.42], [-10.17, 6.08, 31.83], [-8.97, 2.41, 31.89], [-12.06, 0.67, 31.82], [-14.58, 2.44, 31.93], [-7.04, 5.12, 30.42], [-12.05, 3.33, 30.32], [-9.93, 0.88, 28.46], [-13.7, 0.95, 28.36], [-12.08, 5.94, 28.96], [-9.57, 4.21, 28.7], [-11.67, 3.76, 26.09], [-7.02, 4.84, 27.36], [-15.22, 9.71, 37.73], [-14.05, 5.98, 37.73], [-1.94, 4.26, 37.83], [-4.47, 6.06, 37.83], [-12.13, 8.68, 36.52], [-1.89, 7.01, 36.52], [-15.22, 4.32, 35.01], [-3.89, 4.19, 35.02], [-1.93, 9.65, 34.88], [-14.64, 7.85, 34.88], [-1.93, 6.95, 33.41], [-12.09, 8.75, 33.42], [-15.2, 9.75, 32.0], [-14.0, 6.03, 31.87], [-1.94, 4.25, 31.99], [-4.5, 6.03, 31.94], [-11.98, 8.92, 30.07], [-2.0, 6.94, 30.51], [-0.08, 4.27, 29.11], [-3.81, 4.16, 28.91], [-1.93, 9.67, 29.21], [-14.67, 8.09, 29.23], [-1.89, 6.91, 27.7], [-14.14, 6.35, 27.06], [-5.05, 2.52, 37.73], [-3.88, 9.57, 37.73], [-7.02, 7.85, 37.83], [-9.55, 9.65, 37.83], [-1.97, 1.5, 36.52], [-6.97, 10.6, 36.52], [-5.05, 7.92, 35.01], [-8.97, 7.78, 35.02], [-7.01, 2.46, 34.88], [-4.47, 0.66, 34.88], [-7.01, 10.55, 33.41], [-1.92, 1.56, 33.42], [-5.05, 2.49, 31.93], [-3.9, 9.61, 31.92], [-7.05, 7.85, 31.9], [-9.56, 9.65, 31.85], [-1.85, 1.59, 30.45], [-7.12, 10.37, 30.04], [-5.41, 7.66, 28.67], [-9.08, 7.61, 28.76], [-6.94, 2.47, 29.18], [-4.41, 0.7, 29.08], [-7.46, 1.83, 26.45], [-1.73, 1.46, 27.53]], "relaxed_positions_A": [[-1.7, 8.13, 6.98], [-5.93, 8.14, 6.97], [-3.82, 9.62, 7.2], [-7.63, 9.26, 7.3], [-6.13, 0.01, 7.52], [-1.49, 0.01, 7.52], [-5.7, 6.74, 8.98], [-1.93, 6.74, 8.97], [-5.82, 1.2, 9.14], [-1.81, 1.2, 9.14], [-3.82, 8.34, 9.01], [-7.63, 5.55, 9.12], [-7.63, 2.13, 9.06], [-3.81, 0.68, 8.84], [-7.62, 8.57, 9.13], [-3.81, 5.23, 9.05], [-6.03, 10.75, 10.66], [-5.37, 2.71, 10.51], [-2.26, 2.71, 10.51], [-1.6, 10.75, 10.66], [-7.63, 4.05, 10.82], [-3.81, 9.31, 11.05], [-7.63, 9.36, 11.04], [-3.81, 4.12, 10.82], [-1.6, 8.11, 11.3], [-2.24, 5.39, 11.33], [-5.38, 5.39, 11.32], [-6.03, 8.11, 11.3], [-1.91, 1.35, 12.86], [-5.72, 1.35, 12.86], [-1.91, 6.74, 12.86], [-5.72, 6.74, 12.86], [-7.63, 2.7, 12.86], [-3.81, 0.0, 12.86], [-3.81, 7.63, 12.86], [-7.63, 5.85, 12.86], [-3.81, 3.16, 12.86], [-7.63, 10.32, 12.86], [-2.23, 5.39, 14.44], [-1.58, 8.09, 14.44], [-6.05, 8.09, 14.44], [-5.39, 5.39, 14.44], [-3.81, 9.44, 14.77], [-7.63, 4.04, 14.77], [-3.81, 4.04, 14.77], [-7.63, 9.44, 14.77], [-5.39, 2.7, 15.09], [-6.05, 0.0, 15.09], [-1.58, 0.0, 15.09], [-2.23, 2.7, 15.09], [-5.72, 6.74, 16.67], [-1.91, 6.74, 16.67], [-5.72, 1.35, 16.67], [-1.91, 1.35, 16.67], [-3.81, 8.09, 16.67], [-7.63, 5.39, 16.67], [-7.63, 2.23, 16.67], [-3.81, 0.46, 16.67], [-7.63, 8.55, 16.67], [-3.81, 4.93, 16.67], [-6.05, 0.0, 18.25], [-5.39, 2.7, 18.25], [-2.23, 2.7, 18.25], [-1.58, 0.0, 18.25], [-7.63, 4.04, 18.58], [-3.81, 9.44, 18.58], [-7.63, 9.44, 18.58], [-3.81, 4.04, 18.58], [-1.58, 8.09, 18.91], [-2.23, 5.39, 18.91], [-5.39, 5.39, 18.91], [-6.05, 8.09, 18.91], [-1.91, 1.35, 20.49], [-5.72, 1.35, 20.49], [-1.91, 6.74, 20.49], [-5.72, 6.74, 20.49], [-7.63, 2.7, 20.49], [-3.81, 0.0, 20.49], [-3.81, 7.63, 20.49], [-7.63, 5.85, 20.49], [-3.81, 3.16, 20.49], [-7.63, 10.32, 20.49], [-2.24, 5.38, 22.01], [-1.58, 8.1, 22.04], [-6.06, 8.1, 22.06], [-5.42, 5.39, 22.03], [-3.83, 9.34, 22.32], [-7.66, 4.11, 22.47], [-3.83, 4.15, 22.48], [-7.65, 9.37, 22.37], [-5.44, 2.75, 22.76], [-6.03, 10.78, 22.65], [-1.61, 10.78, 22.66], [-2.25, 2.74, 22.81], [-5.66, 6.7, 24.41], [-1.95, 6.73, 24.22], [-5.74, 1.28, 24.1], [-1.83, 1.28, 24.14], [-3.87, 8.24, 24.29], [-7.61, 5.49, 24.28], [-7.66, 2.07, 24.45], [-3.82, 0.52, 24.28], [-7.65, 8.62, 24.35], [-3.81, 5.21, 24.22], [-6.22, 0.21, 25.83], [-1.52, 0.18, 25.9], [-3.82, 9.71, 26.11], [-0.09, 9.34, 26.14], [-1.85, 8.23, 26.22], [-5.85, 8.3, 26.5], [-9.32, 8.13, 6.98], [-13.55, 8.14, 6.97], [-11.44, 9.62, 7.2], [-0.0, 9.26, 7.3], [-13.76, 0.01, 7.52], [-9.12, 0.01, 7.52], [-13.32, 6.74, 8.98], [-9.55, 6.74, 8.97], [-13.44, 1.2, 9.14], [-9.44, 1.2, 9.14], [-11.44, 8.34, 9.01], [-15.25, 5.55, 9.12], [-15.25, 2.13, 9.06], [-11.44, 0.68, 8.84], [-15.25, 8.57, 9.13], [-11.44, 5.23, 9.05], [-13.65, 10.75, 10.66], [-13.0, 2.71, 10.51], [-9.88, 2.71, 10.51], [-9.22, 10.75, 10.66], [-0.0, 4.05, 10.82], [-11.44, 9.31, 11.05], [-0.0, 9.36, 11.04], [-11.44, 4.12, 10.82], [-9.22, 8.11, 11.3], [-9.87, 5.39, 11.33], [-13.01, 5.39, 11.32], [-13.65, 8.11, 11.3], [-9.53, 1.35, 12.86], [-13.34, 1.35, 12.86], [-9.53, 6.74, 12.86], [-13.34, 6.74, 12.86], [-15.25, 2.7, 12.86], [-11.44, 0.0, 12.86], [-11.44, 7.63, 12.86], [-15.25, 5.85, 12.86], [-11.44, 3.16, 12.86], [-15.25, 10.32, 12.86], [-9.86, 5.39, 14.44], [-9.2, 8.09, 14.44], [-13.67, 8.09, 14.44], [-13.02, 5.39, 14.44], [-11.44, 9.44, 14.77], [-15.25, 4.04, 14.77], [-11.44, 4.04, 14.77], [-15.25, 9.44, 14.77], [-13.02, 2.7, 15.09], [-13.67, 0.0, 15.09], [-9.2, 0.0, 15.09], [-9.86, 2.7, 15.09], [-13.34, 6.74, 16.67], [-9.53, 6.74, 16.67], [-13.34, 1.35, 16.67], [-9.53, 1.35, 16.67], [-11.44, 8.09, 16.67], [-15.25, 5.39, 16.67], [-15.25, 2.23, 16.67], [-11.44, 0.46, 16.67], [-15.25, 8.55, 16.67], [-11.44, 4.93, 16.67], [-13.67, 0.0, 18.25], [-13.02, 2.7, 18.25], [-9.86, 2.7, 18.25], [-9.2, 0.0, 18.25], [-15.25, 4.04, 18.58], [-11.44, 9.44, 18.58], [-15.25, 9.44, 18.58], [-11.44, 4.04, 18.58], [-9.2, 8.09, 18.91], [-9.86, 5.39, 18.91], [-13.02, 5.39, 18.91], [-13.67, 8.09, 18.91], [-9.53, 1.35, 20.49], [-13.34, 1.35, 20.49], [-9.53, 6.74, 20.49], [-13.34, 6.74, 20.49], [-15.25, 2.7, 20.49], [-11.44, 0.0, 20.49], [-11.44, 7.63, 20.49], [-15.25, 5.85, 20.49], [-11.44, 3.16, 20.49], [-15.25, 10.32, 20.49], [-9.87, 5.37, 22.07], [-9.19, 8.11, 22.04], [-13.67, 8.09, 22.05], [-12.96, 5.36, 22.02], [-11.37, 9.38, 22.4], [-15.24, 4.0, 22.53], [-11.41, 4.03, 22.51], [-15.23, 9.42, 22.35], [-12.99, 2.65, 22.79], [-13.62, 10.75, 22.74], [-9.22, -0.01, 22.77], [-9.83, 2.66, 22.8], [-13.3, 6.72, 24.06], [-9.53, 6.63, 24.59], [-13.32, 1.25, 24.31], [-9.63, 1.26, 24.3], [-11.36, 8.07, 24.33], [-15.24, 5.55, 24.16], [-15.21, 2.03, 24.22], [-11.43, 0.18, 24.38], [-0.05, 8.68, 24.24], [-11.45, 5.02, 24.4], [-13.79, 0.07, 26.07], [-9.02, 0.35, 26.17], [-11.68, 9.34, 26.25], [-7.56, 9.41, 26.19], [-9.3, 8.28, 26.56], [-13.67, 8.0, 26.19], [-10.14, 6.11, 37.74], [-8.97, 2.38, 37.74], [-12.11, 0.66, 37.84], [-14.64, 2.46, 37.84], [-7.06, 5.09, 36.53], [-12.06, 3.41, 36.53], [-10.14, 0.73, 35.02], [-14.06, 0.59, 35.02], [-12.1, 6.05, 34.89], [-9.56, 4.25, 34.89], [-12.1, 3.36, 33.42], [-7.01, 5.15, 33.42], [-10.17, 6.07, 31.93], [-8.99, 2.48, 31.85], [-12.06, 0.69, 31.86], [-14.59, 2.47, 31.96], [-7.06, 5.11, 30.4], [-12.04, 3.33, 30.29], [-9.91, 0.8, 28.54], [-13.7, 0.93, 28.45], [-12.07, 5.96, 28.94], [-9.58, 4.17, 28.64], [-11.68, 3.93, 26.14], [-6.92, 4.72, 27.3], [-15.23, 9.71, 37.74], [-14.06, 5.98, 37.74], [-1.94, 4.25, 37.84], [-4.48, 6.06, 37.84], [-12.14, 8.68, 36.53], [-1.89, 7.01, 36.53], [-15.23, 4.32, 35.02], [-3.89, 4.18, 35.02], [-1.93, 9.65, 34.89], [-14.64, 7.85, 34.89], [-1.93, 6.95, 33.42], [-12.09, 8.75, 33.42], [-15.24, 9.78, 32.04], [-13.93, 6.09, 31.88], [-1.94, 4.25, 31.99], [-4.49, 6.01, 31.93], [-11.98, 8.94, 30.11], [-1.95, 6.93, 30.52], [-0.06, 4.22, 29.13], [-3.76, 4.18, 28.84], [-1.87, 9.69, 29.18], [-14.64, 8.1, 29.2], [-1.94, 6.89, 27.68], [-14.21, 6.26, 27.02], [-5.06, 2.52, 37.74], [-3.89, 9.57, 37.74], [-7.02, 7.85, 37.84], [-9.56, 9.65, 37.84], [-1.97, 1.49, 36.53], [-6.97, 10.6, 36.53], [-5.06, 7.92, 35.02], [-8.98, 7.78, 35.02], [-7.01, 2.46, 34.89], [-4.48, 0.66, 34.89], [-7.02, 10.54, 33.42], [-1.93, 1.56, 33.42], [-5.1, 2.45, 31.97], [-3.85, 9.58, 31.87], [-7.04, 7.83, 31.91], [-9.54, 9.66, 31.85], [-1.85, 1.6, 30.44], [-7.07, 10.33, 30.06], [-5.42, 7.59, 28.73], [-9.11, 7.6, 28.79], [-6.91, 2.41, 29.2], [-4.39, 0.73, 29.05], [-7.48, 1.74, 26.46], [-1.72, 1.54, 27.45]], "largest_force_eV_per_A": 0.039}, "notes_on_the_results": {"warnings": ["La₂Zr₂O₇'s bare levels, and so the dipole, are those of its partly filled plane, and may be far from a real surface's. So may the line-up, where the crystals hardly bond.", "The joined cell has rearranged, moving an atom of Mg in PrMg₂ by 3.3 Å, and another search could end elsewhere."]}, "run_times": ["structure search with the learned potential PET-MAD and D3 (292 atoms): 796 s on 16 vCPUs (AMD EPYC).", "r²SCAN+rVV10 potentials and edges of a bulk crystal in our DFT code (22 atoms): 9 s on 16 vCPUs (AMD EPYC).", "HSE06 band edges of a bulk crystal in our DFT code (22 atoms): 13 s on 60 vCPUs (AMD EPYC).", "r²SCAN+rVV10 relaxation of a slab in our DFT code, 8 runs (72 to 292 atoms): 183 to 3,919 s each on 16 vCPUs (Intel Xeon).", "r²SCAN+rVV10 single point of a slab in our DFT code, 3 runs (292 atoms): 520 to 926 s each on 60 vCPUs (AMD EPYC, Intel Xeon).", "r²SCAN+rVV10 single point of a slab in our DFT code, 4 runs (72 to 220 atoms): 78 to 529 s each on 16 vCPUs (Intel Xeon)."]}